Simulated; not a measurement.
{"material": "amorphous Si₆₆La₂₂Al₁₂ oxynitride with 36% N", "family": "silicate, aluminate and oxynitride glasses", "design": {"Al": 12, "Mg": 0, "Sr": 0, "La": 22, "Y": 0, "Sc": 0, "Ta": 0, "Ti": 0, "nitrogen": 36}, "nominal_atomic_percent": {"Si": 25.87, "La": 8.62, "Al": 4.7, "O": 38.91, "N": 21.89}, "method": "One small cell of this glass, which a learned potential quenched from the melt. r²SCAN in the DFT code relaxed the atoms without spin, in a cell whose volume the potential had set, and HSE06 was run on the result. A gap lies between a cell's highest filled and lowest empty levels at Γ, so tail and defect states count. The formation energy is from the elements' crystals and O₂ and N₂ molecules, with no correction. The quench is many orders of magnitude faster than any real melt's, and the glass has no hydrogen or pores, so a deposited film may be denser or lighter. This composition may crystallise, unmix or lose nitrogen when it is really melted.", "check_against_measurements": "None of these values has been checked against measurements.", "atoms_in_the_cell": {"Al": 4, "La": 7, "N": 17, "O": 31, "Si": 20}, "shows_crystalline_order": false, "formation_energy_ev_per_atom": -2.416, "r2scan_gap_ev": 2.786, "hse06_gap_ev": 4.397, "relaxation": {"converged": true, "steps": 8, "energy_change_ev": -0.152, "largest_force_left_ev_per_angstrom": 0.06}, "structure_from_the_learned_potential": {"cubic_cell_side_angstrom": 10.17, "positions_angstrom": {"Al": [[0.731, 6.278, 7.614], [7.202, 4.414, 5.126], [6.489, 1.509, 5.893], [4.703, 4.41, 2.893]], "La": [[1.546, 9.376, 2.837], [8.809, 3.735, 8.015], [7.64, 8.071, 2.381], [5.078, 0.554, 2.73], [5.112, 6.823, 5.42], [1.674, 5.775, 0.873], [3.907, 0.186, 8.035]], "N": [[0.181, 1.408, 4.347], [1.594, 1.821, 1.757], [4.208, 1.449, 0.582], [5.351, 4.029, 1.216], [5.694, 6.787, 1.367], [7.769, 7.922, 5.536], [3.655, 7.897, 7.136], [1.974, 9.988, 6.277], [1.973, 1.108, 9.165], [1.95, 6.555, 8.924], [8.774, 5.347, 4.775], [8.558, 9.731, 0.782], [2.165, 2.536, 5.678], [8.928, 1.784, 2.319], [4.518, 5.685, 9.231], [7.385, 0.608, 4.489], [0.827, 6.486, 3.247]], "O": [[4.751, 1.739, 5.868], [10.086, 9.445, 8.778], [5.959, 9.314, 1.218], [5.699, 8.794, 4.302], [5.201, 3.056, 8.895], [3.478, 4.172, 7.315], [9.132, 6.186, 7.467], [9.843, 4.872, 9.952], [6.383, 10.084, 6.718], [2.554, 5.246, 5.27], [9.376, 1.752, 9.58], [0.291, 3.957, 2.978], [3.395, 5.658, 2.939], [2.791, 7.743, 4.602], [0.795, 8.267, 0.89], [3.203, 0.613, 4.017], [8.7, 5.72, 2.042], [7.374, 2.972, 6.111], [6.956, 1.878, 0.423], [3.607, 8.643, 2.005], [0.843, 4.488, 7.159], [7.254, 5.178, 9.898], [0.984, 7.403, 6.334], [0.063, 1.511, 7.187], [9.343, 9.322, 3.43], [5.867, 4.881, 4.121], [2.735, 3.61, 9.915], [6.907, 5.573, 6.481], [4.135, 2.92, 3.622], [4.191, 8.29, 9.629], [8.766, 7.319, 10.16]], "Si": [[8.306, 6.463, 6.07], [2.269, 8.337, 6.163], [0.386, 0.855, 8.707], [3.928, 4.126, 8.848], [4.801, 8.178, 1.021], [8.642, 5.745, 0.376], [9.667, 8.738, 0.041], [8.455, 1.211, 0.755], [8.904, 0.697, 3.709], [2.179, 4.074, 6.353], [2.558, 1.954, 0.37], [5.703, 5.478, 0.348], [3.523, 1.998, 4.808], [1.065, 1.191, 5.853], [3.522, 7.071, 8.66], [5.457, 2.567, 0.313], [6.919, 9.304, 5.338], [0.364, 2.33, 2.76], [2.276, 6.249, 4.01], [9.73, 5.381, 3.384]]}}, "structure_relaxed_by_dft": {"cubic_cell_side_angstrom": 10.17, "positions_angstrom": {"Al": [[0.739, 6.267, 7.663], [7.217, 4.418, 5.122], [6.496, 1.523, 5.856], [4.716, 4.441, 2.893]], "La": [[1.517, 9.337, 2.863], [8.808, 3.73, 7.989], [7.658, 8.079, 2.367], [5.053, 0.554, 2.74], [5.149, 6.83, 5.499], [1.727, 5.7, 0.888], [3.891, 0.196, 8.019]], "N": [[0.194, 1.391, 4.31], [1.572, 1.908, 1.705], [4.204, 1.453, 0.551], [5.337, 4.026, 1.2], [5.643, 6.782, 1.38], [7.68, 7.889, 5.6], [3.646, 7.92, 7.165], [1.951, 9.962, 6.256], [1.967, 1.136, 9.131], [1.969, 6.543, 8.952], [8.788, 5.365, 4.794], [8.576, 9.729, 0.771], [2.166, 2.515, 5.699], [8.925, 1.765, 2.294], [4.55, 5.698, 9.205], [7.374, 0.586, 4.469], [0.837, 6.498, 3.261]], "O": [[4.758, 1.74, 5.8], [10.118, 9.435, 8.777], [5.975, 9.306, 1.262], [5.632, 8.827, 4.41], [5.228, 3.068, 8.874], [3.496, 4.162, 7.293], [9.141, 6.183, 7.503], [9.843, 4.85, 9.93], [6.406, 10.144, 6.745], [2.514, 5.211, 5.277], [9.376, 1.746, 9.554], [0.267, 3.96, 3.002], [3.384, 5.664, 2.951], [2.81, 7.718, 4.633], [0.774, 8.239, 0.905], [3.149, 0.657, 3.975], [8.729, 5.735, 2.029], [7.411, 2.962, 6.093], [6.951, 1.873, 0.392], [3.612, 8.7, 2.011], [0.846, 4.471, 7.189], [7.267, 5.177, 9.914], [0.99, 7.363, 6.358], [0.041, 1.488, 7.155], [9.328, 9.314, 3.432], [5.898, 4.906, 4.113], [2.78, 3.62, 9.882], [6.95, 5.523, 6.517], [4.112, 2.963, 3.608], [4.177, 8.295, 9.657], [8.756, 7.313, 10.134]], "Si": [[8.31, 6.458, 6.11], [2.262, 8.316, 6.174], [0.381, 0.844, 8.682], [3.955, 4.139, 8.825], [4.801, 8.199, 1.035], [8.662, 5.747, 0.365], [9.673, 8.729, 0.03], [8.447, 1.202, 0.722], [8.893, 0.689, 3.692], [2.172, 4.053, 6.367], [2.557, 1.972, 0.348], [5.708, 5.486, 0.355], [3.512, 2.02, 4.773], [1.055, 1.178, 5.824], [3.529, 7.087, 8.684], [5.453, 2.562, 0.291], [6.9, 9.317, 5.38], [0.351, 2.342, 2.737], [2.278, 6.237, 4.034], [9.74, 5.397, 3.394]]}}, "run_times": ["a learned potential's quench at 7 K/ps in LAMMPS, 4 melts to a run, 4 runs (398 atoms): 3,497 to 3,609 s each on 4 vCPUs (Intel Xeon).", "a learned potential's quench of 6 small cells in LAMMPS (79 atoms): 204 s on 4 vCPUs (AMD EPYC).", "r²SCAN relaxation, 6 runs (79 to 82 atoms): 32 to 79 s each on 16 vCPUs (AMD EPYC, Intel Xeon).", "r²SCAN single point, 6 runs (79 to 82 atoms): 5 to 22 s each on 16 vCPUs (AMD EPYC, Intel Xeon).", "HSE06 single point, 6 runs (79 to 82 atoms): 11 to 44 s each on 16 vCPUs (AMD EPYC, Intel Xeon)."]}